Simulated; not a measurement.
{"material": "P4₃2₁2 Cu₂S(101) on P4/nmm CaHI(001)", "family": "junctions of semiconductors and insulators", "design": {"substrate": "CaHI", "film": "Cu2S", "fit": 1}, "method": "One abrupt interface between two stoichiometric slabs in vacuum, at 0 K, with the film strained to the substrate. Indices are on the axes of each space group's standard setting. Each crystal was relaxed beforehand in r²SCAN+rVV10 in VASP. The learned potential PET-MAD ranked its faces and endings, and with D3 chose the arrangement, and but for magnetic metals and some other magnets set the film's thinning and inner displacements and each slab's far face, which DFT holds as they are. r²SCAN+rVV10 in our DFT code (PAW, 480 eV, dipole correction) relaxed up to 6 Å on each side of the interface, and the same atoms of each slab alone, for up to three pairs of endings. The values are those of the pair with the highest work of separation less the cost of its two cuts, which is the potential's less what the bare slabs gain in DFT. Band edges are those of the unstrained bulk crystals in HSE06, plus any spin–orbit shift from r²SCAN in VASP, lined up by the atoms' potentials in each slab's middle, and followed to the interface along any field there.", "check_against_measurements": {"summary": "The valence offsets were compared with published measurements on 103 pairs, whatever face was measured, and the conduction offsets on 40, many of them derived from measured gaps. They were 0.91 and 0.93 eV off (root mean square). Half of the valence offsets were within 0.38 eV, but 19 missed by over 1 eV, and the worst by 3.9 eV. Sorted afterwards, those with a face that is said to be made neutral by a partly filled plane, or with a warning of a field, did no better than predicting no change, and those with a gap of over 6 eV were about 1.2 eV off. The work and the dipole are unchecked. About a fifth of the library was added after this comparison: most of its magnets, ordered alloys and semimetals, every crystal of over 24 atoms, and those with Pr, Nd or a noble gas.", "properties": {"valence offset": {"bar": "missed, with a mean error in a change of 0.92 eV, against a bar of 0.35 and 1.76 for predicting no change", "least_change_taken_as_resolved": "0.95 eV"}, "conduction offset": {"bar": "missed, with a mean error in a change of 0.70 eV, against a bar of 0.35 and 1.42 for predicting no change", "least_change_taken_as_resolved": "0.95 eV"}}}, "warnings": ["Nothing tests how far the two crystals would react in time, or whether this interface could be grown. Other faces, endings or oxygen contents can give very different values."], "substrate": {"formula": "CaHI", "space_group": "P4/nmm", "lattice_lengths_A": [4.012, 4.012, 8.758], "face": "(001)", "cells_in_the_ending": 1, "outer_planes_before_relaxing": "I, Ca at 1.6 Å, H₂ at 2.8 Å", "on_the_relaxed_bare_face": "each element's outermost atom lies at a depth of 0.0 Å for I, 1.6 Å for Ca and 2.8 Å for H", "hse06_gap_eV": 3.91, "r2scan_rvv10_gap_without_spin_orbit_coupling_eV": 3.6, "spin_orbit_coupling_included": true, "bare_ionisation_energy_eV": 6.61, "bare_electron_affinity_eV": 2.7}, "film": {"formula": "Cu2S", "space_group": "P4_32_12", "lattice_lengths_A": [3.968, 3.968, 11.116], "face": "(101)", "cells_in_the_ending": 1, "outer_planes_before_relaxing": "Cu, S at 0.9 Å, Cu at 1.2 Å, Cu₂ at 1.6 Å", "on_the_relaxed_bare_face": "each element's outermost atom lies at a depth of 0.0 Å for S and 0.4 Å for Cu", "note": "The lattice lengths are the unstrained crystal's, and the bare levels the strained film's.", "hse06_gap_eV": 1.32, "r2scan_rvv10_gap_without_spin_orbit_coupling_eV": 0.51, "spin_orbit_coupling_included": true, "bare_ionisation_energy_eV": 5.54, "bare_electron_affinity_eV": 4.23}, "fit": "1 cell of Cu₂S(101) on 3 of CaHI(001), with [010] along [100], in 48.3 Å² and 126 atoms; the film is strained by +2.0% and +1.1% in the plane and −2.3% along its normal", "values": {"valence_offset_eV": 1.4, "conduction_offset_eV": -1.2, "work_of_separation_J_per_m2": 0.29, "shortest_distance_across_A": 2.93, "interface_dipole_eV": 0.33, "alignment": "straddling (type I), with the lower conduction edge in Cu₂S and the higher valence edge in Cu₂S"}, "standard_errors": {}, "definitions": {"valence_offset_eV": "The film's valence edge less the substrate's.", "conduction_offset_eV": "The film's conduction edge less the substrate's.", "work_of_separation_J_per_m2": "The energy to part the interface into two relaxed slabs, with the film still strained.", "shortest_distance_across_A": "The shortest distance between an atom of the substrate and one of the film.", "interface_dipole_eV": "How far joining raises the film's levels against the substrate's, from where a common vacuum level puts them."}, "search": ["the learned potential PET-MAD, with D3's dispersion, relaxed 32 placings, and has a work of separation of 0.33 J/m² for this one", "CaHI ends, before relaxing and in one cell of its face, in I, Ca at 1.6 Å, H₂ at 2.8 Å", "Cu₂S ends, before relaxing and in one cell of its face, in Cu, S at 0.9 Å, Cu at 1.2 Å, Cu₂ at 1.6 Å", "Cu₂S is chiral, and the search may have laid it in either hand"], "other_endings": [], "bonding": "shortest distance across 2.93 Å (Cu–I, the film's atom first); contacts within 1.17 times their covalent radii and 0.7 Å of both atoms' shortest: Cu–I 2.1 per nm² at 2.93 Å", "structure": {"cell_A": [[4.012, 0.0, 0.0], [0.0, 12.035, 0.0], [0.0, 0.0, 60.48]], "symbols": "I Ca H H Ca I I Ca H H Ca I I Ca H H Ca I I Ca H H Ca I I Ca H H Ca I I Ca H H Ca I I Ca H H Ca I I Ca H H Ca I I Ca H H Ca I Cu S Cu Cu Cu S S Cu Cu Cu S Cu Cu S Cu Cu Cu S S Cu Cu Cu S Cu Cu S Cu Cu Cu S S Cu Cu Cu S Cu Cu S Cu Cu Cu S S Cu Cu Cu S Cu Cu S Cu Cu Cu S S Cu Cu Cu S Cu Cu S Cu Cu Cu S S Cu Cu Cu S Cu", "substrate_atoms": 54, "positions_from_the_learned_potential_A": [[2.01, 12.03, 6.89], [0.0, 2.0, 8.49], [0.0, 12.03, 9.7], [2.0, 2.01, 9.7], [2.01, 0.0, 10.91], [0.0, 2.01, 12.48], [2.01, 0.0, 15.67], [0.0, 2.01, 17.24], [0.0, 0.0, 18.46], [2.01, 2.01, 18.46], [2.01, 0.0, 19.67], [0.0, 2.01, 21.24], [2.01, 0.0, 24.43], [0.0, 2.0, 26.0], [0.0, 12.01, 27.22], [2.01, 2.01, 27.19], [2.01, 12.0, 28.44], [0.02, 2.06, 29.83], [2.01, 4.01, 6.89], [0.0, 6.02, 8.49], [0.0, 4.01, 9.7], [2.0, 6.02, 9.7], [2.01, 4.01, 10.91], [0.0, 6.02, 12.48], [2.01, 4.01, 15.67], [0.0, 6.02, 17.24], [0.0, 4.01, 18.46], [2.01, 6.02, 18.46], [2.01, 4.01, 19.67], [0.0, 6.02, 21.24], [2.01, 4.01, 24.43], [0.0, 6.04, 25.96], [0.0, 4.04, 27.17], [2.01, 6.04, 27.19], [2.01, 4.06, 28.35], [0.0, 6.01, 30.04], [2.01, 8.02, 6.89], [0.0, 10.03, 8.49], [0.0, 8.02, 9.7], [2.0, 10.03, 9.7], [2.01, 8.02, 10.91], [0.0, 10.03, 12.48], [2.01, 8.02, 15.67], [0.0, 10.03, 17.24], [0.0, 8.02, 18.46], [2.01, 10.03, 18.46], [2.01, 8.02, 19.67], [0.0, 10.03, 21.24], [2.01, 8.02, 24.43], [4.01, 10.02, 25.99], [0.0, 8.01, 27.21], [2.0, 10.02, 27.21], [2.01, 8.01, 28.43], [0.0, 9.99, 30.01], [2.07, 4.04, 53.21], [0.06, 4.95, 53.59], [0.2, 0.38, 52.32], [0.06, 2.87, 52.41], [1.18, 6.18, 52.2], [2.05, 1.58, 52.62], [3.7, 10.31, 51.87], [1.69, 9.43, 51.37], [3.26, 5.11, 51.13], [2.28, 12.0, 50.83], [2.28, 7.23, 50.69], [2.03, 2.88, 50.68], [0.31, 7.81, 49.85], [0.02, 3.56, 49.65], [0.03, 10.48, 49.64], [1.38, 5.47, 49.4], [3.39, 1.4, 48.98], [1.4, 0.22, 48.79], [3.73, 8.94, 47.94], [1.74, 7.87, 47.65], [3.04, 3.84, 47.56], [2.41, 10.73, 47.44], [1.73, 5.64, 47.09], [1.71, 1.59, 47.0], [3.72, 6.27, 46.16], [3.73, 2.25, 46.08], [0.4, 9.2, 45.74], [1.05, 4.03, 45.61], [3.75, 0.02, 45.53], [1.72, 10.98, 45.24], [3.73, 7.58, 44.29], [3.04, 2.48, 43.91], [1.74, 6.51, 44.0], [2.41, 9.37, 43.79], [1.73, 4.28, 43.44], [1.71, 0.23, 43.35], [3.72, 4.91, 42.51], [3.73, 0.89, 42.43], [0.4, 7.84, 42.09], [3.75, 10.7, 41.88], [1.05, 2.67, 41.96], [1.72, 9.62, 41.59], [3.73, 6.22, 40.64], [1.74, 5.15, 40.35], [3.04, 1.12, 40.26], [2.41, 8.01, 40.14], [1.73, 2.92, 39.79], [1.71, 10.91, 39.7], [3.72, 3.55, 38.86], [3.73, 11.56, 38.78], [0.4, 6.48, 38.44], [3.75, 9.34, 38.23], [1.05, 1.31, 38.3], [1.72, 8.26, 37.94], [3.4, 4.95, 37.09], [1.37, 3.77, 36.88], [3.41, 11.74, 36.45], [2.02, 6.71, 36.22], [2.02, 1.61, 36.22], [2.35, 9.38, 36.04], [0.0, 2.32, 35.21], [0.3, 9.96, 35.2], [0.24, 5.21, 35.03], [1.26, 0.08, 34.71], [3.66, 7.79, 34.47], [1.66, 6.92, 33.98], [0.02, 3.61, 33.28], [3.22, 11.01, 33.69], [2.02, 2.33, 33.51], [2.19, 4.84, 33.49], [2.0, 0.18, 32.38], [0.0, 1.19, 32.62]], "relaxed_positions_A": [[2.01, 12.03, 6.89], [0.0, 2.0, 8.49], [0.0, 12.03, 9.7], [2.0, 2.01, 9.7], [2.01, 0.0, 10.91], [0.0, 2.01, 12.48], [2.01, 0.0, 15.67], [0.0, 2.01, 17.24], [0.0, 0.0, 18.46], [2.01, 2.01, 18.46], [2.01, 0.0, 19.67], [0.0, 2.01, 21.24], [2.01, 0.0, 24.43], [0.0, 2.0, 26.01], [0.0, 12.01, 27.22], [2.01, 2.0, 27.19], [2.01, 12.0, 28.44], [0.02, 2.05, 29.84], [2.01, 4.01, 6.89], [0.0, 6.02, 8.49], [0.0, 4.01, 9.7], [2.0, 6.02, 9.7], [2.01, 4.01, 10.91], [0.0, 6.02, 12.48], [2.01, 4.01, 15.67], [0.0, 6.02, 17.24], [0.0, 4.01, 18.46], [2.01, 6.02, 18.46], [2.01, 4.01, 19.67], [0.0, 6.02, 21.24], [2.01, 4.01, 24.43], [0.0, 6.03, 25.97], [0.0, 4.04, 27.18], [2.01, 6.04, 27.19], [2.01, 4.06, 28.36], [-0.0, 6.01, 30.04], [2.01, 8.02, 6.89], [0.0, 10.03, 8.49], [0.0, 8.02, 9.7], [2.0, 10.03, 9.7], [2.01, 8.02, 10.91], [0.0, 10.03, 12.48], [2.01, 8.02, 15.67], [0.0, 10.03, 17.24], [0.0, 8.02, 18.46], [2.01, 10.03, 18.46], [2.01, 8.02, 19.67], [0.0, 10.03, 21.24], [2.01, 8.02, 24.43], [4.01, 10.02, 26.0], [0.0, 8.01, 27.21], [2.01, 10.02, 27.21], [2.01, 8.01, 28.43], [0.0, 9.99, 30.01], [2.09, 4.01, 53.22], [0.08, 4.91, 53.59], [0.22, 0.34, 52.33], [0.08, 2.83, 52.42], [1.2, 6.14, 52.21], [2.07, 1.54, 52.62], [3.72, 10.27, 51.88], [1.71, 9.39, 51.38], [3.28, 5.07, 51.14], [2.29, 11.96, 50.84], [2.3, 7.19, 50.7], [2.05, 2.84, 50.69], [0.33, 7.78, 49.86], [0.04, 3.52, 49.66], [0.05, 10.44, 49.64], [1.4, 5.44, 49.41], [3.41, 1.36, 48.99], [1.42, 0.18, 48.8], [3.75, 8.9, 47.95], [1.76, 7.83, 47.65], [3.06, 3.8, 47.57], [2.43, 10.69, 47.44], [1.74, 5.6, 47.1], [1.73, 1.56, 47.01], [3.74, 6.23, 46.17], [3.75, 2.21, 46.08], [0.42, 9.16, 45.75], [1.07, 3.99, 45.61], [3.77, -0.02, 45.54], [1.74, 10.94, 45.25], [3.75, 7.54, 44.29], [3.06, 2.44, 43.92], [1.76, 6.47, 44.0], [2.43, 9.33, 43.79], [1.74, 4.24, 43.45], [1.73, 0.2, 43.36], [3.74, 4.87, 42.52], [3.75, 0.85, 42.43], [0.42, 7.8, 42.1], [3.77, 10.66, 41.89], [1.07, 2.63, 41.96], [1.74, 9.58, 41.6], [3.75, 6.18, 40.64], [1.76, 5.11, 40.35], [3.06, 1.08, 40.27], [2.43, 7.97, 40.14], [1.74, 2.88, 39.8], [1.73, 10.87, 39.71], [3.74, 3.51, 38.86], [3.75, 11.52, 38.78], [0.42, 6.44, 38.45], [3.77, 9.3, 38.24], [1.07, 1.27, 38.31], [1.74, 8.22, 37.95], [3.41, 4.93, 37.09], [1.38, 3.81, 36.87], [3.35, 11.72, 36.45], [2.04, 6.7, 36.2], [2.03, 1.61, 36.23], [2.33, 9.35, 36.05], [0.01, 2.31, 35.2], [0.28, 9.95, 35.22], [0.24, 5.25, 35.04], [1.26, 0.1, 34.73], [3.63, 7.81, 34.46], [1.63, 6.92, 33.96], [0.02, 3.62, 33.29], [3.24, 11.02, 33.7], [2.02, 2.32, 33.5], [2.19, 4.84, 33.5], [2.01, 0.17, 32.39], [0.01, 1.18, 32.64]], "largest_force_eV_per_A": 0.027}, "notes_on_the_results": {"warnings": ["Alone, the slab of Cu₂S has rearranged, moving an atom of Cu by 1.2 Å, much as in the joined cell. Its bare levels are that slab's, and the work is measured against it."]}, "run_times": ["structure search with the learned potential PET-MAD and D3 (126 atoms): 269 s on 16 vCPUs (AMD EPYC).", "r²SCAN+rVV10 potentials and edges of a bulk crystal in our DFT code, 2 runs (6 to 12 atoms): 4 to 11 s each on 16 vCPUs (AMD EPYC, Intel Xeon).", "HSE06 band edges of a bulk crystal in our DFT code, 2 runs (6 to 12 atoms): 10 to 13 s each on 16 vCPUs (AMD EPYC).", "r²SCAN+rVV10 relaxation of a slab in our DFT code, 3 runs (54 to 126 atoms): 58 to 496 s each on 16 vCPUs (Intel Xeon).", "r²SCAN+rVV10 single point of a slab in our DFT code, 3 runs (54 to 126 atoms): 50 to 285 s each on 16 vCPUs (Intel Xeon)."]}